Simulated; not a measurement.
{"material": "P6₃/mmc Al₅C₃N(0001) on P-4m2 InGaP₂(112) [zincblende (110)]", "family": "junctions of semiconductors and insulators", "design": {"substrate": "InGaP2", "film": "Al5C3N", "fit": 1}, "method": "One abrupt interface between two stoichiometric slabs in vacuum, at 0 K, with the film strained to the substrate. Indices are on the axes of each space group's standard setting. Each crystal was relaxed beforehand in r²SCAN+rVV10 in VASP. The learned potential PET-MAD ranked its faces and endings, and with D3 chose the arrangement, and but for magnetic metals and some other magnets set the film's thinning and inner displacements and each slab's far face, which DFT holds as they are. r²SCAN+rVV10 in our DFT code (PAW, 480 eV, dipole correction) relaxed up to 6 Å on each side of the interface, and the same atoms of each slab alone, for up to three pairs of endings. The values are those of the pair with the highest work of separation less the cost of its two cuts, which is the potential's less what the bare slabs gain in DFT. Band edges are those of the unstrained bulk crystals in HSE06, plus any spin–orbit shift from r²SCAN in VASP, lined up by the atoms' potentials in each slab's middle, and followed to the interface along any field there.", "check_against_measurements": {"summary": "The valence offsets were compared with published measurements on 103 pairs, whatever face was measured, and the conduction offsets on 40, many of them derived from measured gaps. They were 0.91 and 0.93 eV off (root mean square). Half of the valence offsets were within 0.38 eV, but 19 missed by over 1 eV, and the worst by 3.9 eV. Sorted afterwards, those with a face that is said to be made neutral by a partly filled plane, or with a warning of a field, did no better than predicting no change, and those with a gap of over 6 eV were about 1.2 eV off. The work and the dipole are unchecked. About a fifth of the library was added after this comparison: most of its magnets, ordered alloys and semimetals, every crystal of over 24 atoms, and those with Pr, Nd or a noble gas.", "properties": {"valence offset": {"bar": "missed, with a mean error in a change of 0.92 eV, against a bar of 0.35 and 1.76 for predicting no change", "least_change_taken_as_resolved": "0.95 eV"}, "conduction offset": {"bar": "missed, with a mean error in a change of 0.70 eV, against a bar of 0.35 and 1.42 for predicting no change", "least_change_taken_as_resolved": "0.95 eV"}}}, "warnings": ["InGaP₂ is a small ordered cell, which stands for a crystal whose mixed atoms are usually disordered. Its gap and band edges may differ from a random one's by a few tenths of an eV.", "Nothing tests how far the two crystals would react in time, or whether this interface could be grown. Other faces, endings or oxygen contents can give very different values."], "substrate": {"formula": "InGaP2", "space_group": "P-4m2", "lattice_lengths_A": [3.985, 3.985, 5.709], "face": "(112)", "cells_in_the_ending": 1, "outer_planes_before_relaxing": "InGaP₂, InGaP₂ at 2.1 Å", "on_the_relaxed_bare_face": "each element's outermost atom lies at a depth of 0.0 Å for P, 0.7 Å for In and 0.8 Å for Ga", "hse06_gap_eV": 1.78, "r2scan_rvv10_gap_without_spin_orbit_coupling_eV": 1.39, "spin_orbit_coupling_included": true, "bare_ionisation_energy_eV": 5.57, "bare_electron_affinity_eV": 3.79}, "film": {"formula": "Al5C3N", "space_group": "P6_3/mmc", "lattice_lengths_A": [3.322, 3.322, 20.757], "face": "(0001)", "cells_in_the_ending": 1, "outer_planes_before_relaxing": "AlC, Al at 2.2 Å", "on_the_relaxed_bare_face": "each element's outermost atom lies at a depth of 0.0 Å for Al, 0.3 Å for C and 8.5 Å for N", "note": "The lattice lengths are the unstrained crystal's, and the bare levels the strained film's.", "hse06_gap_eV": 2.3, "r2scan_rvv10_gap_without_spin_orbit_coupling_eV": 1.8, "spin_orbit_coupling_included": false, "bare_ionisation_energy_eV": 4.46, "bare_electron_affinity_eV": 2.16}, "fit": "10 cells of Al₅C₃N(0001) on 2 of InGaP₂(112), with [1-100] along [1-10], in 90.4 Å² and 268 atoms; the film is strained by −2.1% and −3.4% in the plane and +1.3% along its normal", "values": {"valence_offset_eV": 0.55, "conduction_offset_eV": 1.07, "work_of_separation_J_per_m2": 0.51, "shortest_distance_across_A": 2.45, "interface_dipole_eV": -0.55, "alignment": "staggered (type II), with the lower conduction edge in InGaP₂ and the higher valence edge in Al₅C₃N"}, "standard_errors": {}, "definitions": {"valence_offset_eV": "The film's valence edge less the substrate's.", "conduction_offset_eV": "The film's conduction edge less the substrate's.", "work_of_separation_J_per_m2": "The energy to part the interface into two relaxed slabs, with the film still strained.", "shortest_distance_across_A": "The shortest distance between an atom of the substrate and one of the film.", "interface_dipole_eV": "How far joining raises the film's levels against the substrate's, from where a common vacuum level puts them."}, "search": ["the learned potential PET-MAD, with D3's dispersion, relaxed 32 placings of 2 pairs of endings, and has a work of separation of 0.52 J/m² for this one", "InGaP₂ ends, before relaxing and in one cell of its face, in InGaP₂, InGaP₂ at 2.1 Å", "Al₅C₃N ends, before relaxing and in one cell of its face, in AlC, Al at 2.2 Å", "InGaP₂'s indices are on its ordered cell's axes, and its (112) is the (110) face of its parent zincblende"], "other_endings": ["in the same DFT with Al₅C₃N ending in AlN, AlC at 2.1 Å, which ranks 0.10 J/m² behind: valence offset +0.89 eV, conduction offset +1.41 eV, dipole +0.26 eV and work of separation 0.41 J/m², with a bare ionisation energy of 4.94 eV for Al₅C₃N and N–In nearest across (its joined cell's furthest atom, of Ga, moved 0.62 Å)"], "bonding": "shortest distance across 2.45 Å (C–In, the film's atom first); contacts within 1.17 times their covalent radii and 0.7 Å of both atoms' shortest: C–In 1.1 per nm² at 2.45 Å, Al–P 3.3 per nm² at 2.57–2.63 Å, Al–In 1.1 per nm² at 3.04 Å", "structure": {"cell_A": [[5.635, 0.0, 0.0], [0.0, 16.044, 0.0], [0.0, 0.0, 56.0]], "symbols": "P In Ga P P In Ga P P In Ga P P In Ga P P In Ga P P In Ga P P In Ga P P In Ga P P In Ga P P In Ga P P In Ga P P In Ga P P In Ga P P In Ga P P In Ga P P In Ga P P In Ga P P In Ga P P In Ga P P In Ga P P In Ga P P In Ga P Al N Al C Al C Al C Al Al N Al C Al C Al C Al Al N Al C Al C Al C Al Al N Al C Al C Al C Al Al N Al C Al C Al C Al Al N Al C Al C Al C Al Al N Al C Al C Al C Al Al N Al C Al C Al C Al Al N Al C Al C Al C Al Al N Al C Al C Al C Al Al N Al C Al C Al C Al Al N Al C Al C Al C Al Al N Al C Al C Al C Al Al N Al C Al C Al C Al Al N Al C Al C Al C Al Al N Al C Al C Al C Al Al N Al C Al C Al C Al Al N Al C Al C Al C Al Al N Al C Al C Al C Al Al N Al C Al C Al C Al", "substrate_atoms": 88, "positions_from_the_learned_potential_A": [[4.18, 1.66, 6.96], [5.26, 3.82, 7.62], [5.23, 7.75, 7.68], [3.95, 5.89, 7.11], [1.4, 7.71, 9.17], [2.82, 1.78, 9.13], [2.81, 5.79, 9.21], [1.41, 3.87, 9.35], [4.22, 5.73, 11.16], [5.62, 7.84, 11.28], [5.62, 3.8, 11.28], [4.18, 1.89, 11.3], [1.41, 3.74, 13.17], [2.82, 5.83, 13.26], [2.82, 1.82, 13.26], [1.41, 7.92, 13.34], [4.23, 1.76, 15.18], [-0.0, 3.85, 15.26], [-0.0, 7.86, 15.26], [4.23, 5.95, 15.35], [1.41, 7.8, 17.18], [2.82, 1.87, 17.27], [2.82, 5.89, 17.27], [1.41, 3.97, 17.35], [4.23, 5.83, 19.19], [-0.0, 7.92, 19.27], [-0.0, 3.91, 19.27], [4.23, 1.99, 19.36], [1.41, 3.85, 21.19], [2.82, 5.94, 21.28], [2.82, 1.93, 21.28], [1.41, 0.01, 21.36], [4.23, 1.87, 23.18], [5.61, 3.98, 23.23], [0.01, 7.96, 23.33], [4.19, 6.07, 23.41], [1.31, 7.88, 25.4], [2.84, 1.96, 25.28], [2.79, 6.02, 25.36], [1.45, 4.06, 25.31], [4.03, 5.76, 27.36], [5.44, 15.96, 26.89], [5.36, 3.99, 26.82], [4.26, 2.03, 27.37], [4.18, 9.68, 6.96], [5.26, 11.84, 7.62], [5.23, 15.77, 7.68], [3.95, 13.91, 7.11], [1.4, 15.73, 9.17], [2.82, 9.8, 9.13], [2.81, 13.81, 9.21], [1.41, 11.9, 9.35], [4.22, 13.75, 11.16], [5.62, 15.86, 11.28], [5.62, 11.82, 11.28], [4.18, 9.91, 11.3], [1.41, 11.76, 13.17], [2.82, 13.86, 13.26], [2.82, 9.84, 13.26], [1.41, 15.95, 13.34], [4.23, 9.78, 15.18], [-0.0, 11.88, 15.26], [-0.0, 15.89, 15.26], [4.23, 13.97, 15.35], [1.41, 15.83, 17.18], [2.82, 9.9, 17.27], [2.82, 13.91, 17.27], [1.41, 11.99, 17.35], [4.23, 13.85, 19.19], [-0.0, 15.94, 19.27], [-0.0, 11.93, 19.27], [4.23, 10.01, 19.36], [1.41, 11.87, 21.19], [2.82, 13.96, 21.28], [2.82, 9.95, 21.28], [1.41, 8.03, 21.36], [4.18, 9.85, 23.24], [5.61, 11.93, 23.23], [5.62, 15.99, 23.22], [4.25, 14.06, 23.35], [1.47, 15.91, 25.09], [2.79, 9.92, 25.36], [2.84, 14.01, 25.24], [1.46, 12.09, 25.29], [4.07, 13.95, 27.27], [5.39, 7.96, 27.52], [5.36, 12.1, 26.78], [4.21, 10.25, 27.43], [0.01, 7.96, 48.91], [0.95, 6.36, 49.04], [0.96, 6.36, 46.98], [0.0, 7.96, 46.64], [0.01, 7.97, 44.74], [0.94, 6.36, 43.74], [4.7, 6.36, 42.74], [4.7, 6.36, 40.82], [0.93, 6.36, 40.51], [4.7, 6.36, 38.48], [0.93, 6.36, 38.48], [0.93, 6.36, 36.46], [4.7, 6.36, 36.15], [4.71, 6.36, 34.24], [0.93, 6.37, 33.22], [0.02, 7.96, 32.18], [5.63, 7.96, 30.07], [0.97, 6.3, 30.06], [0.01, 11.17, 48.91], [0.95, 9.57, 49.04], [0.96, 9.57, 46.98], [0.0, 11.17, 46.64], [0.01, 11.17, 44.74], [0.94, 9.57, 43.74], [4.7, 9.57, 42.74], [4.7, 9.57, 40.82], [0.93, 9.57, 40.51], [4.7, 9.57, 38.48], [0.93, 9.57, 38.48], [0.93, 9.57, 36.46], [4.7, 9.57, 36.15], [4.71, 9.56, 34.24], [0.93, 9.56, 33.23], [5.62, 11.2, 32.24], [5.61, 11.18, 30.32], [0.97, 9.62, 30.05], [2.82, 9.57, 48.91], [3.77, 7.96, 49.04], [3.77, 7.96, 46.98], [2.82, 9.57, 46.64], [2.83, 9.57, 44.74], [3.76, 7.97, 43.74], [1.88, 7.97, 42.74], [1.89, 7.96, 40.82], [3.75, 7.97, 40.51], [1.88, 7.97, 38.48], [3.75, 7.97, 38.48], [3.75, 7.97, 36.46], [1.88, 7.97, 36.15], [1.86, 7.96, 34.23], [3.79, 7.96, 33.24], [2.83, 9.6, 32.28], [2.81, 9.57, 30.39], [3.69, 7.96, 30.1], [0.01, 14.38, 48.91], [0.95, 12.78, 49.04], [0.96, 12.78, 46.98], [0.0, 14.38, 46.64], [0.01, 14.38, 44.74], [0.94, 12.78, 43.74], [4.7, 12.78, 42.74], [4.7, 12.78, 40.82], [0.93, 12.78, 40.51], [4.7, 12.78, 38.48], [0.93, 12.78, 38.48], [0.93, 12.78, 36.46], [4.7, 12.78, 36.15], [4.7, 12.79, 34.24], [0.94, 12.78, 33.25], [5.63, 14.39, 32.22], [5.63, 14.38, 30.28], [0.97, 12.78, 30.05], [2.82, 12.78, 48.91], [3.77, 11.17, 49.04], [3.77, 11.17, 46.98], [2.82, 12.78, 46.64], [2.83, 12.78, 44.74], [3.76, 11.17, 43.74], [1.88, 11.17, 42.74], [1.89, 11.17, 40.82], [3.75, 11.17, 40.51], [1.88, 11.17, 38.48], [3.75, 11.17, 38.48], [3.75, 11.17, 36.46], [1.88, 11.17, 36.15], [1.88, 11.2, 34.23], [3.76, 11.18, 33.28], [2.86, 12.77, 32.2], [2.84, 12.74, 30.29], [3.76, 11.12, 29.84], [0.01, 1.54, 48.91], [0.95, 15.98, 49.04], [0.96, 15.98, 46.98], [0.0, 1.54, 46.64], [0.01, 1.55, 44.74], [0.94, 15.99, 43.74], [4.7, 15.99, 42.74], [4.7, 15.99, 40.82], [0.93, 15.99, 40.51], [4.7, 15.99, 38.48], [0.93, 15.99, 38.48], [0.93, 15.99, 36.46], [4.7, 15.99, 36.15], [4.7, 15.98, 34.23], [0.95, 15.98, 33.24], [5.63, 1.54, 32.24], [5.63, 1.54, 30.33], [0.99, 15.99, 30.07], [2.82, 15.98, 48.91], [3.77, 14.38, 49.04], [3.77, 14.38, 46.98], [2.82, 15.98, 46.64], [2.83, 15.99, 44.74], [3.76, 14.38, 43.74], [1.88, 14.38, 42.74], [1.89, 14.38, 40.82], [3.75, 14.38, 40.51], [1.88, 14.38, 38.48], [3.75, 14.38, 38.48], [3.75, 14.38, 36.46], [1.88, 14.38, 36.15], [1.88, 14.39, 34.22], [3.77, 14.38, 33.24], [2.87, 15.98, 32.18], [2.86, 15.99, 30.25], [3.76, 14.34, 29.82], [0.01, 4.75, 48.91], [0.95, 3.15, 49.04], [0.96, 3.15, 46.98], [0.0, 4.75, 46.64], [0.01, 4.76, 44.74], [0.94, 3.15, 43.74], [4.7, 3.15, 42.74], [4.7, 3.15, 40.82], [0.93, 3.15, 40.51], [4.7, 3.15, 38.48], [0.93, 3.15, 38.48], [0.93, 3.15, 36.46], [4.7, 3.15, 36.15], [4.69, 3.14, 34.24], [0.94, 3.15, 33.25], [5.61, 4.73, 32.22], [5.6, 4.74, 30.28], [0.97, 3.14, 30.05], [2.82, 3.15, 48.91], [3.77, 1.54, 49.04], [3.77, 1.54, 46.98], [2.82, 3.15, 46.64], [2.83, 3.15, 44.74], [3.76, 1.55, 43.74], [1.88, 1.55, 42.74], [1.89, 1.55, 40.82], [3.75, 1.55, 40.51], [1.88, 1.55, 38.48], [3.75, 1.55, 38.48], [3.75, 1.55, 36.46], [1.88, 1.55, 36.15], [1.89, 1.53, 34.22], [3.76, 1.54, 33.25], [2.85, 3.15, 32.21], [2.83, 3.18, 30.29], [3.77, 1.59, 29.84], [2.82, 6.36, 48.91], [3.77, 4.75, 49.04], [3.77, 4.75, 46.98], [2.82, 6.36, 46.64], [2.83, 6.36, 44.74], [3.76, 4.76, 43.74], [1.88, 4.76, 42.74], [1.89, 4.76, 40.82], [3.75, 4.76, 40.51], [1.88, 4.76, 38.48], [3.75, 4.76, 38.48], [3.75, 4.76, 36.46], [1.88, 4.76, 36.15], [1.87, 4.72, 34.23], [3.76, 4.75, 33.28], [2.83, 6.33, 32.29], [2.81, 6.35, 30.41], [3.73, 4.8, 29.84]], "relaxed_positions_A": [[4.18, 1.66, 6.96], [5.26, 3.82, 7.62], [5.23, 7.75, 7.68], [3.95, 5.89, 7.11], [1.4, 7.71, 9.17], [2.82, 1.78, 9.13], [2.81, 5.79, 9.21], [1.41, 3.87, 9.35], [4.22, 5.73, 11.16], [5.62, 7.84, 11.28], [5.62, 3.8, 11.28], [4.18, 1.89, 11.3], [1.41, 3.74, 13.17], [2.82, 5.83, 13.26], [2.82, 1.82, 13.26], [1.41, 7.92, 13.34], [4.23, 1.76, 15.18], [0.0, 3.85, 15.26], [0.0, 7.86, 15.26], [4.23, 5.95, 15.35], [1.41, 7.8, 17.18], [2.82, 1.87, 17.27], [2.82, 5.89, 17.27], [1.41, 3.97, 17.35], [4.23, 5.83, 19.19], [0.0, 7.92, 19.27], [0.0, 3.91, 19.27], [4.23, 1.99, 19.36], [1.41, 3.85, 21.19], [2.82, 5.94, 21.28], [2.82, 1.93, 21.28], [1.41, 0.01, 21.36], [4.22, 1.87, 23.19], [5.61, 3.97, 23.26], [0.0, 7.97, 23.34], [4.2, 6.07, 23.39], [1.29, 7.88, 25.41], [2.86, 1.97, 25.32], [2.8, 6.04, 25.34], [1.46, 4.07, 25.32], [3.99, 5.79, 27.35], [5.45, 15.94, 26.94], [5.36, 4.03, 26.85], [4.3, 2.04, 27.4], [4.18, 9.68, 6.96], [5.26, 11.84, 7.62], [5.23, 15.77, 7.68], [3.95, 13.91, 7.11], [1.4, 15.73, 9.17], [2.82, 9.8, 9.13], [2.81, 13.81, 9.21], [1.41, 11.9, 9.35], [4.22, 13.75, 11.16], [5.62, 15.86, 11.28], [5.62, 11.82, 11.28], [4.18, 9.91, 11.3], [1.41, 11.76, 13.17], [2.82, 13.86, 13.26], [2.82, 9.84, 13.26], [1.41, 15.95, 13.34], [4.23, 9.78, 15.18], [0.0, 11.88, 15.26], [0.0, 15.89, 15.26], [4.23, 13.97, 15.35], [1.41, 15.83, 17.18], [2.82, 9.9, 17.27], [2.82, 13.91, 17.27], [1.41, 11.99, 17.35], [4.23, 13.85, 19.19], [0.0, 15.94, 19.27], [0.0, 11.93, 19.27], [4.23, 10.01, 19.36], [1.41, 11.87, 21.19], [2.82, 13.96, 21.28], [2.82, 9.95, 21.28], [1.41, 8.03, 21.36], [4.18, 9.85, 23.23], [5.61, 11.93, 23.25], [5.63, 16.0, 23.24], [4.26, 14.06, 23.34], [1.48, 15.92, 25.11], [2.79, 9.91, 25.38], [2.85, 14.01, 25.23], [1.48, 12.09, 25.29], [4.04, 13.94, 27.27], [5.41, 7.94, 27.59], [5.34, 12.08, 26.76], [4.21, 10.22, 27.44], [0.01, 7.96, 48.91], [0.95, 6.35, 49.05], [0.95, 6.35, 46.99], [0.0, 7.96, 46.65], [0.01, 7.96, 44.74], [0.94, 6.36, 43.74], [4.7, 6.36, 42.74], [4.7, 6.36, 40.83], [0.93, 6.36, 40.51], [4.7, 6.36, 38.49], [0.93, 6.36, 38.49], [0.93, 6.36, 36.46], [4.7, 6.36, 36.15], [4.71, 6.36, 34.24], [0.92, 6.36, 33.21], [0.02, 7.96, 32.19], [5.63, 7.96, 30.03], [0.98, 6.3, 30.04], [0.01, 11.17, 48.91], [0.95, 9.56, 49.05], [0.95, 9.56, 46.99], [0.0, 11.17, 46.65], [0.01, 11.17, 44.74], [0.94, 9.57, 43.74], [4.7, 9.57, 42.74], [4.7, 9.57, 40.83], [0.93, 9.57, 40.51], [4.7, 9.57, 38.49], [0.93, 9.57, 38.49], [0.93, 9.57, 36.46], [4.7, 9.57, 36.15], [4.71, 9.56, 34.24], [0.93, 9.55, 33.21], [5.62, 11.2, 32.23], [5.61, 11.19, 30.31], [0.98, 9.63, 30.04], [2.82, 9.56, 48.91], [3.77, 7.96, 49.05], [3.77, 7.96, 46.99], [2.82, 9.56, 46.65], [2.83, 9.57, 44.74], [3.76, 7.96, 43.74], [1.88, 7.96, 42.74], [1.88, 7.96, 40.83], [3.75, 7.96, 40.51], [1.88, 7.96, 38.49], [3.75, 7.96, 38.49], [3.75, 7.96, 36.46], [1.88, 7.96, 36.15], [1.86, 7.96, 34.23], [3.79, 7.96, 33.22], [2.83, 9.6, 32.27], [2.81, 9.57, 30.39], [3.68, 7.96, 30.08], [0.01, 14.38, 48.91], [0.95, 12.77, 49.05], [0.95, 12.77, 46.99], [0.0, 14.38, 46.65], [0.01, 14.38, 44.74], [0.94, 12.77, 43.74], [4.7, 12.77, 42.74], [4.7, 12.77, 40.83], [0.93, 12.77, 40.51], [4.7, 12.77, 38.49], [0.93, 12.77, 38.49], [0.93, 12.77, 36.46], [4.7, 12.77, 36.15], [4.7, 12.79, 34.24], [0.94, 12.78, 33.23], [5.63, 14.39, 32.21], [5.63, 14.38, 30.26], [0.97, 12.78, 30.05], [2.82, 12.77, 48.91], [3.77, 11.17, 49.05], [3.77, 11.17, 46.99], [2.82, 12.77, 46.65], [2.83, 12.77, 44.74], [3.76, 11.17, 43.74], [1.88, 11.17, 42.74], [1.88, 11.17, 40.83], [3.75, 11.17, 40.51], [1.88, 11.17, 38.49], [3.75, 11.17, 38.49], [3.75, 11.17, 36.46], [1.88, 11.17, 36.15], [1.88, 11.2, 34.23], [3.76, 11.17, 33.26], [2.85, 12.77, 32.21], [2.83, 12.74, 30.3], [3.75, 11.14, 29.85], [0.01, 1.54, 48.91], [0.95, 15.98, 49.05], [0.95, 15.98, 46.99], [0.0, 1.54, 46.65], [0.01, 1.54, 44.74], [0.94, 15.98, 43.74], [4.7, 15.98, 42.74], [4.7, 15.98, 40.83], [0.93, 15.98, 40.51], [4.7, 15.98, 38.49], [0.93, 15.98, 38.49], [0.93, 15.98, 36.46], [4.7, 15.98, 36.15], [4.69, 15.98, 34.23], [0.95, 15.98, 33.23], [5.63, 1.54, 32.24], [5.63, 1.54, 30.33], [0.98, 15.99, 30.08], [2.82, 15.98, 48.91], [3.77, 14.38, 49.05], [3.77, 14.38, 46.99], [2.82, 15.98, 46.65], [2.83, 15.98, 44.74], [3.76, 14.38, 43.74], [1.88, 14.38, 42.74], [1.88, 14.38, 40.83], [3.75, 14.38, 40.51], [1.88, 14.38, 38.49], [3.75, 14.38, 38.49], [3.75, 14.38, 36.46], [1.88, 14.38, 36.15], [1.88, 14.39, 34.22], [3.76, 14.38, 33.23], [2.86, 15.99, 32.18], [2.85, 15.99, 30.26], [3.75, 14.35, 29.84], [0.01, 4.75, 48.91], [0.95, 3.15, 49.05], [0.95, 3.15, 46.99], [0.0, 4.75, 46.65], [0.01, 4.75, 44.74], [0.94, 3.15, 43.74], [4.7, 3.15, 42.74], [4.7, 3.15, 40.83], [0.93, 3.15, 40.51], [4.7, 3.15, 38.49], [0.93, 3.15, 38.49], [0.93, 3.15, 36.46], [4.7, 3.15, 36.15], [4.69, 3.14, 34.24], [0.94, 3.15, 33.24], [5.61, 4.72, 32.21], [5.6, 4.74, 30.25], [0.96, 3.13, 30.05], [2.82, 3.15, 48.91], [3.77, 1.54, 49.05], [3.77, 1.54, 46.99], [2.82, 3.15, 46.65], [2.83, 3.15, 44.74], [3.76, 1.54, 43.74], [1.88, 1.54, 42.74], [1.88, 1.54, 40.83], [3.75, 1.54, 40.51], [1.88, 1.54, 38.49], [3.75, 1.54, 38.49], [3.75, 1.54, 36.46], [1.88, 1.54, 36.15], [1.88, 1.53, 34.23], [3.76, 1.54, 33.24], [2.84, 3.15, 32.21], [2.82, 3.18, 30.3], [3.76, 1.58, 29.87], [2.82, 6.35, 48.91], [3.77, 4.75, 49.05], [3.77, 4.75, 46.99], [2.82, 6.35, 46.65], [2.83, 6.36, 44.74], [3.76, 4.75, 43.74], [1.88, 4.75, 42.74], [1.88, 4.75, 40.83], [3.75, 4.75, 40.51], [1.88, 4.75, 38.49], [3.75, 4.75, 38.49], [3.75, 4.75, 36.46], [1.88, 4.75, 36.15], [1.87, 4.72, 34.23], [3.77, 4.75, 33.26], [2.83, 6.33, 32.29], [2.81, 6.36, 30.41], [3.72, 4.79, 29.86]], "largest_force_eV_per_A": 0.041}, "notes_on_the_results": {"warnings": ["In the slab of Al₅C₃N, the elements' potentials have shifted from the bulk's by amounts that differ by 0.42 eV, and their mean places its edges."]}, "run_times": ["structure search with the learned potential PET-MAD and D3 (268 atoms): 697 s on 16 vCPUs (Intel Xeon).", "r²SCAN+rVV10 potentials and edges of a bulk crystal in our DFT code, 2 runs (4 to 18 atoms): 5 to 10 s each on 16 vCPUs (AMD EPYC).", "HSE06 band edges of a bulk crystal in our DFT code, 2 runs (4 to 18 atoms): 8 s each on 16 vCPUs (AMD EPYC).", "r²SCAN+rVV10 relaxation of a slab in our DFT code, 5 runs (88 to 268 atoms): 110 to 1,448 s each on 16 vCPUs (AMD EPYC, Intel Xeon).", "r²SCAN+rVV10 single point of a slab in our DFT code, 5 runs (88 to 268 atoms): 52 to 436 s each on 16 vCPUs (AMD EPYC, Intel Xeon)."]}